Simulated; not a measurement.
{"material": "C2/m Nb₆C₅(11-1) on P-4m2 AlInAs₂(100) [zincblende (110)]", "family": "metals on semiconductors and insulators", "design": {"substrate": "AlInAs2", "film": "Nb6C5", "fit": 1}, "method": "One abrupt interface between two stoichiometric slabs in vacuum, at 0 K, with the film strained to the substrate. Indices are on the axes of each space group's standard setting. Each crystal was relaxed beforehand in r²SCAN+rVV10 in VASP. The learned potential PET-MAD ranked its faces and endings, and with D3 chose the arrangement, and but for magnetic metals and some other magnets set the film's thinning and inner displacements and each slab's far face, which DFT holds as they are. r²SCAN+rVV10 in our DFT code (PAW, 480 eV, dipole correction) relaxed up to 6 Å on each side of the interface, and the same atoms of each slab alone, for up to three pairs of endings. The values are those of the pair with the highest work of separation less the cost of its two cuts, which is the potential's less what the bare slabs gain in DFT. Band edges are those of the unstrained bulk crystals in HSE06, plus any spin–orbit shift from r²SCAN in VASP, lined up by the atoms' potentials in each slab's middle, and followed to the interface along any field there.", "check_against_measurements": {"summary": "The barriers were compared with published measurements on 249 pairs, whatever face was measured and with a pair's two barriers related by its measured gap, and were 0.45 eV off for electrons and 0.53 for holes (root mean square), with the largest misses on wide gaps. Their differences between two substrates under one metal beat predicting none, though for electrons only narrowly without the gaps of over 5 eV, but those between two metals on one substrate didn't: they were 0.44 eV off against 0.38, though 70% of those measured at 0.2 eV or more had the right sign. The works were compared with those of 62 pairs, mostly from liquid drops on ceramics or glass and then raised by 28% (the median by which the solid metals' calculated surface energies exceed their liquids' measured surface tensions), and were 0.76 J/m² too high on average, most of all on nitrides, SiC and diamond, and their differences were worse than predicting none (1.04 against 0.54 J/m²). The dipole is unchecked. Where two metals' barriers were calculated to differ by 0.65 eV or more, the measured difference was typically a third of that, so a ranking of metals is the calculation's, and may not hold in real contacts. The 25 electron barriers that were calculated at 0.6 eV or less, with 1.5 eV or more for holes, were 0.5 eV too low on average. About a fifth of the library was added after this comparison: most of its magnets, ordered alloys and semimetals, every crystal of over 24 atoms, and those with Pr, Nd or a noble gas. Eleven electron barriers with those metals, seven of them Cr's, were then 0.77 eV off, or 0.43 without Cr on BN, which was 2.2 eV too low. Three more were stopped unfinished.", "properties": {"electron barrier": {"bar": "missed, with an error in a change of substrate of 0.63 eV, against a bar of 0.40 and 1.31 for predicting no change", "least_change_taken_as_resolved": "0.65 eV"}, "hole barrier": {"bar": "missed, with an error in a change of substrate of 0.80 eV, against a bar of 0.40 and 1.71 for predicting no change", "least_change_taken_as_resolved": "0.8 eV"}}, "failed": {"a barrier's change between two metals on one substrate": "an error of 0.44 eV, against a bar of 0.40 and 0.38 for predicting no change", "work of separation": "an error in a change of 1.04 J/m², against a bar of 0.45 and 0.54 for predicting no change"}}, "known_limit": "Against measurements of liquid metals on crystals with a gap, this method's works of separation did worse than predicting no change. They are those of ideal, clean faces, and can be many times the measured ones, above all on diamond, SiC and nitrides.", "warnings": ["Under this face, AlInAs₂'s ordered cell has planes with unlike shares of In and Al, where a random alloy's are alike. So its bare levels and the values belong to this ordering and ending, and needn't be the alloy's.", "AlInAs₂ is a small ordered cell, which stands for a crystal whose mixed atoms are usually disordered. Its gap and band edges may differ from a random one's by a few tenths of an eV.", "Nothing tests how far the two crystals would react in time, or whether this interface could be grown. Other faces, endings or oxygen contents can give very different values."], "caution": "Some of these results are doubtful; see the notes after them.", "substrate": {"formula": "AlInAs2", "space_group": "P-4m2", "lattice_lengths_A": [4.14, 4.14, 5.898], "face": "(100)", "cells_in_the_ending": 1, "outer_planes_before_relaxing": "InAs, AlAs at 2.1 Å", "on_the_relaxed_bare_face": "each element's outermost atom lies at a depth of 0.0 Å for As, 0.7 Å for In and 2.2 Å for Al", "hse06_gap_eV": 1.4, "r2scan_rvv10_gap_without_spin_orbit_coupling_eV": 1.22, "spin_orbit_coupling_included": true, "bare_ionisation_energy_eV": 5.33, "bare_electron_affinity_eV": 3.93}, "film": {"formula": "Nb6C5", "space_group": "C2/m", "lattice_lengths_A": [5.478, 9.474, 5.469], "face": "(11-1)", "cells_in_the_ending": 1, "outer_planes_before_relaxing": "Nb₂, C₂ at 0.7 Å, Nb₂ at 1.3 Å, C₂ at 2.0 Å", "on_the_relaxed_bare_face": "each element's outermost atom lies at a depth of 0.0 Å for Nb and 0.4 Å for C", "note": "The lattice lengths are the unstrained crystal's, and the bare levels the strained film's.", "bare_work_function_eV": 3.67}, "fit": "3 cells of Nb₆C₅(11-1) on 4 of AlInAs₂(100), with [112] along [011], in 97.7 Å² and 195 atoms; the film is strained by +3.5% and −4.7% in the plane and +0.5% along its normal", "values": {"electron_barrier_eV": 0.54, "hole_barrier_eV": 0.86, "work_of_separation_J_per_m2": 1.99, "shortest_distance_across_A": 2.49, "interface_dipole_eV": -0.8}, "standard_errors": {"work_of_separation_J_per_m2": 0.04, "electron_barrier_eV": 0.07, "hole_barrier_eV": 0.07, "interface_dipole_eV": 0.01, "shortest_distance_across_A": 0.14}, "definitions": {"electron_barrier_eV": "The substrate's conduction edge less the Fermi level.", "hole_barrier_eV": "The Fermi level less the substrate's valence edge.", "work_of_separation_J_per_m2": "The energy to part the interface into two relaxed slabs, with the film still strained.", "shortest_distance_across_A": "The shortest distance between an atom of the substrate and one of the film.", "interface_dipole_eV": "How far joining raises the film's levels against the substrate's, from where a common vacuum level puts them.", "standard_errors": "Rough allowances for tied endings, a field in a slab, charge in r²SCAN's bands or a semimetal's gap on the k-mesh. They aren't statistical, and leave out the method's own error."}, "search": ["the learned potential PET-MAD, with D3's dispersion, relaxed 64 placings of 4 pairs of endings, and has a work of separation of 2.03 J/m² for this one", "AlInAs₂ ends, before relaxing and in one cell of its face, in InAs, AlAs at 2.1 Å", "Nb₆C₅ ends, before relaxing and in one cell of its face, in Nb₂, C₂ at 0.7 Å, Nb₂ at 1.3 Å, C₂ at 2.0 Å", "AlInAs₂'s indices are on its ordered cell's axes, and its (100) is the (110) face of its parent zincblende"], "other_endings": ["in the same DFT with AlInAs₂ ending in AlAs, InAs at 2.1 Å, which ranks 0.08 J/m² behind: electron barrier 0.40 eV, hole barrier 1.00 eV, dipole −0.77 eV and work of separation 1.90 J/m², with a bare ionisation energy of 5.44 eV for AlInAs₂ and C–Al nearest across (its joined cell's furthest atom, of As, moved 0.96 Å)", "in the same DFT with AlInAs₂ ending in AlAs, InAs at 2.1 Å and Nb₆C₅ ending in C, Nb₂ at 0.7 Å, C₂ at 1.4 Å, Nb₂ at 2.0 Å, which ranks 0.19 J/m² behind: electron barrier 0.64 eV, hole barrier 0.76 eV, dipole −0.15 eV and work of separation 1.82 J/m², with a bare ionisation energy of 5.44 eV for AlInAs₂, a bare work function of 4.53 eV for Nb₆C₅ and C–Al nearest across (its joined cell's furthest atom, of Al, moved 1.17 Å)", "another pair of endings ties with the first, in this ranking or in the potential's alone, so its values could have come first"], "bonding": "shortest distance across 2.49 Å (C–In, the film's atom first); contacts within 1.17 times their covalent radii and 0.7 Å of both atoms' shortest: C–In 1.0 per nm² at 2.49 Å, Nb–As 10.2 per nm² at 2.57–3.23 Å, Nb–In 8.2 per nm² at 2.71–3.52 Å", "structure": {"cell_A": [[4.14, 5.898, 0.0], [-12.419, 5.898, 0.0], [0.0, 0.0, 50.4]], "symbols": "Al As In As Al As In As Al As In As Al As In As Al As In As Al As In As Al As In As Al As In As Al As In As Al As In As Al As In As Al As In As Al As In As Al As In As Al As In As Al As In As Al As In As Al As In As Al As In As Al As In As Al As In As Al As In As Al As In As Al As In As C Nb Nb C C Nb Nb C C Nb Nb C Nb Nb C C Nb Nb C C Nb Nb C Nb Nb C C Nb Nb C C Nb Nb C Nb Nb C C Nb Nb C C Nb Nb C Nb Nb C C Nb Nb C C Nb Nb C Nb Nb C C Nb Nb C C Nb Nb C Nb Nb C C Nb Nb C C Nb Nb C Nb Nb C C Nb Nb C C Nb Nb C Nb Nb C C Nb Nb C C Nb Nb", "substrate_atoms": 96, "positions_from_the_learned_potential_A": [[-6.21, 8.45, 7.74], [-8.28, 7.37, 7.0], [-8.28, 5.93, 9.23], [-6.21, 10.22, 9.41], [-6.21, 8.83, 11.45], [-8.28, 7.47, 11.4], [-8.28, 5.9, 13.49], [-6.21, 10.2, 13.49], [-6.21, 8.85, 15.56], [-8.28, 7.5, 15.56], [-8.28, 5.9, 17.63], [-6.21, 10.2, 17.63], [-6.21, 8.85, 19.7], [-8.28, 7.5, 19.7], [-8.28, 5.9, 21.77], [-6.21, 10.2, 21.77], [-6.21, 8.85, 23.84], [-8.28, 7.5, 23.84], [-8.25, 5.92, 25.97], [-6.27, 10.33, 25.83], [-6.31, 8.96, 27.81], [-8.28, 7.48, 28.11], [-7.29, 7.04, 30.6], [-6.23, 9.77, 30.13], [-2.07, 8.45, 7.74], [-4.14, 7.37, 7.0], [-4.14, 5.93, 9.23], [-6.21, 4.32, 9.41], [-2.07, 8.83, 11.45], [-4.14, 7.47, 11.4], [-4.14, 5.9, 13.49], [-6.21, 4.3, 13.49], [-6.21, 2.95, 15.56], [-4.14, 7.5, 15.56], [-4.14, 5.9, 17.63], [-6.21, 4.3, 17.63], [-6.21, 2.95, 19.7], [-4.14, 7.5, 19.7], [-4.14, 5.9, 21.77], [-6.21, 4.3, 21.77], [-6.21, 2.95, 23.84], [-4.14, 7.5, 23.84], [-4.08, 5.86, 25.83], [-6.17, 4.33, 25.99], [-6.07, 2.98, 28.09], [-4.12, 7.81, 27.61], [-4.29, 6.37, 29.62], [-5.6, 3.44, 30.62], [-10.35, 8.45, 7.74], [-0.0, 1.47, 7.0], [0.0, 0.03, 9.23], [2.07, 4.32, 9.41], [-10.35, 8.83, 11.45], [-0.0, 1.58, 11.4], [0.0, 0.0, 13.49], [2.07, 4.3, 13.49], [2.07, 2.95, 15.56], [0.0, 1.6, 15.56], [0.0, 0.0, 17.63], [2.07, 4.3, 17.63], [2.07, 2.95, 19.7], [0.0, 1.6, 19.7], [0.0, 0.0, 21.77], [2.07, 4.3, 21.77], [2.07, 2.95, 23.84], [0.0, 1.6, 23.84], [-0.09, 0.09, 25.99], [2.09, 4.24, 25.92], [1.99, 2.88, 27.97], [-0.09, 1.55, 28.2], [-12.35, 5.93, 30.44], [1.93, 4.24, 29.95], [-2.07, 2.56, 7.74], [-0.0, 7.37, 7.0], [0.0, 5.93, 9.23], [-2.07, 4.32, 9.41], [-2.07, 2.93, 11.45], [-0.0, 7.47, 11.4], [0.0, 5.9, 13.49], [-2.07, 4.3, 13.49], [-2.07, 2.95, 15.56], [-0.0, 7.5, 15.56], [0.0, 5.9, 17.63], [-2.07, 4.3, 17.63], [-2.07, 2.95, 19.7], [-0.0, 7.5, 19.7], [0.0, 5.9, 21.77], [-2.07, 4.3, 21.77], [-2.07, 2.95, 23.84], [-0.0, 7.5, 23.84], [0.01, 5.81, 25.84], [-2.06, 4.23, 25.9], [-2.2, 2.89, 27.96], [-0.05, 7.34, 27.92], [-0.43, 6.06, 30.16], [-2.47, 4.32, 29.93], [-0.86, 4.64, 43.4], [-3.12, 8.8, 42.66], [-2.47, 5.74, 42.62], [-3.42, 3.94, 42.13], [-4.19, 6.92, 42.24], [-5.27, 5.03, 41.74], [-5.79, 8.02, 41.33], [-1.42, 6.1, 40.82], [-6.3, 3.17, 40.79], [-3.13, 7.23, 40.09], [-2.46, 4.25, 40.04], [-4.97, 8.25, 39.44], [-0.58, 6.36, 38.76], [-5.41, 3.37, 38.7], [-2.26, 7.45, 38.07], [-1.61, 4.51, 38.06], [-4.09, 8.52, 37.52], [-3.28, 5.6, 37.26], [-4.41, 3.71, 36.74], [-5.14, 6.66, 36.73], [-0.59, 4.84, 36.08], [-1.3, 7.76, 36.04], [-2.41, 5.87, 35.36], [-3.57, 3.96, 34.73], [-4.26, 6.86, 34.68], [-5.26, 5.03, 33.98], [-5.93, 8.0, 33.96], [-1.57, 6.12, 33.45], [-6.33, 3.17, 33.11], [-3.24, 7.21, 32.61], [-2.53, 4.29, 32.75], [-4.94, 8.34, 32.1], [-4.23, 5.32, 32.1], [-7.76, 10.54, 43.4], [-1.74, 2.9, 42.66], [3.05, 5.74, 42.62], [2.1, 3.94, 42.13], [1.33, 6.92, 42.24], [0.25, 5.03, 41.74], [-4.41, 2.12, 41.33], [-0.04, 0.2, 40.82], [-0.78, 3.17, 40.79], [-1.75, 1.33, 40.09], [-9.36, 10.15, 40.04], [-3.59, 2.35, 39.44], [-11.62, 6.36, 38.76], [0.11, 3.37, 38.7], [-0.88, 1.55, 38.07], [-8.51, 10.41, 38.06], [-2.71, 2.62, 37.52], [2.24, 5.6, 37.26], [1.11, 3.72, 36.75], [0.38, 6.67, 36.73], [-7.5, 10.74, 36.08], [0.09, 1.87, 36.04], [3.1, 5.89, 35.37], [1.96, 3.97, 34.73], [1.27, 6.93, 34.69], [0.3, 5.08, 33.99], [-0.45, 8.03, 33.92], [-0.15, 0.25, 33.46], [-0.8, 3.21, 33.36], [-1.79, 1.38, 32.59], [-9.39, 10.17, 32.76], [-3.46, 2.52, 32.05], [1.42, 5.43, 32.18], [-6.38, 4.64, 43.4], [-8.64, 8.8, 42.66], [-7.98, 5.74, 42.62], [-4.8, 9.84, 42.13], [-9.71, 6.92, 42.24], [-6.65, 10.93, 41.74], [1.11, 2.12, 41.33], [-6.94, 6.1, 40.82], [-7.68, 9.06, 40.79], [-8.65, 7.23, 40.09], [-7.98, 4.25, 40.04], [-10.49, 8.25, 39.44], [-6.1, 6.36, 38.76], [-6.79, 9.27, 38.7], [-7.78, 7.45, 38.07], [-7.13, 4.51, 38.06], [-9.61, 8.52, 37.52], [-8.8, 5.6, 37.26], [-5.79, 9.6, 36.74], [-10.65, 6.66, 36.73], [-6.12, 4.84, 36.09], [-6.81, 7.75, 36.03], [-7.94, 5.85, 35.35], [-4.94, 9.86, 34.71], [-9.76, 6.9, 34.71], [-6.59, 10.96, 33.99], [0.97, 2.13, 33.97], [-7.1, 6.11, 33.44], [-7.72, 9.07, 33.39], [-8.77, 7.26, 32.55], [-8.12, 4.27, 32.66], [-10.39, 8.43, 32.12], [-9.75, 5.39, 32.1]], "relaxed_positions_A": [[-6.21, 8.45, 7.74], [-8.28, 7.37, 7.0], [-8.28, 5.93, 9.23], [-6.21, 10.22, 9.41], [-6.21, 8.83, 11.45], [-8.28, 7.47, 11.4], [-8.28, 5.9, 13.49], [-6.21, 10.2, 13.49], [-6.21, 8.85, 15.56], [-8.28, 7.5, 15.56], [-8.28, 5.9, 17.63], [-6.21, 10.2, 17.63], [-6.21, 8.85, 19.7], [-8.28, 7.5, 19.7], [-8.28, 5.9, 21.77], [-6.21, 10.2, 21.77], [-6.21, 8.85, 23.84], [-8.28, 7.5, 23.84], [-8.26, 5.91, 25.97], [-6.27, 10.31, 25.86], [-6.36, 8.95, 27.88], [-8.31, 7.46, 28.11], [-7.34, 6.87, 30.61], [-6.39, 9.62, 30.31], [-2.07, 8.45, 7.74], [-4.14, 7.37, 7.0], [-4.14, 5.93, 9.23], [-6.21, 4.32, 9.41], [-2.07, 8.83, 11.45], [-4.14, 7.47, 11.4], [-4.14, 5.9, 13.49], [-6.21, 4.3, 13.49], [-6.21, 2.95, 15.56], [-4.14, 7.5, 15.56], [-4.14, 5.9, 17.63], [-6.21, 4.3, 17.63], [-6.21, 2.95, 19.7], [-4.14, 7.5, 19.7], [-4.14, 5.9, 21.77], [-6.21, 4.3, 21.77], [-6.21, 2.95, 23.84], [-4.14, 7.5, 23.84], [-4.12, 5.87, 25.85], [-6.19, 4.3, 26.0], [-6.11, 2.96, 28.14], [-4.18, 7.8, 27.66], [-4.36, 6.18, 29.58], [-5.56, 3.42, 30.66], [-10.35, 8.45, 7.74], [-0.0, 1.47, 7.0], [0.0, 0.03, 9.23], [2.07, 4.32, 9.41], [-10.35, 8.83, 11.45], [-0.0, 1.58, 11.4], [0.0, 0.0, 13.49], [2.07, 4.3, 13.49], [2.07, 2.95, 15.56], [0.0, 1.6, 15.56], [0.0, 0.0, 17.63], [2.07, 4.3, 17.63], [2.07, 2.95, 19.7], [0.0, 1.6, 19.7], [0.0, 0.0, 21.77], [2.07, 4.3, 21.77], [2.07, 2.95, 23.84], [0.0, 1.6, 23.84], [-0.08, 0.07, 25.98], [2.07, 4.26, 25.91], [1.99, 2.91, 27.97], [-0.09, 1.58, 28.14], [-12.26, 6.1, 30.46], [2.01, 4.24, 29.96], [-2.07, 2.56, 7.74], [-0.0, 7.37, 7.0], [0.0, 5.93, 9.23], [-2.07, 4.32, 9.41], [-2.07, 2.93, 11.45], [-0.0, 7.47, 11.4], [0.0, 5.9, 13.49], [-2.07, 4.3, 13.49], [-2.07, 2.95, 15.56], [0.0, 7.5, 15.56], [0.0, 5.9, 17.63], [-2.07, 4.3, 17.63], [-2.07, 2.95, 19.7], [0.0, 7.5, 19.7], [0.0, 5.9, 21.77], [-2.07, 4.3, 21.77], [-2.07, 2.95, 23.84], [0.0, 7.5, 23.84], [-0.01, 5.82, 25.85], [-2.09, 4.26, 25.89], [-2.19, 2.94, 27.97], [-0.04, 7.39, 27.9], [-0.39, 6.16, 30.18], [-2.35, 4.34, 29.97], [-0.84, 4.63, 43.45], [-3.09, 8.79, 42.71], [-2.44, 5.73, 42.68], [-3.4, 3.93, 42.18], [-4.16, 6.91, 42.29], [-5.25, 5.02, 41.79], [-5.76, 8.0, 41.39], [-1.39, 6.09, 40.88], [-6.27, 3.15, 40.85], [-3.11, 7.22, 40.15], [-2.43, 4.24, 40.1], [-4.95, 8.24, 39.49], [-0.55, 6.35, 38.81], [-5.38, 3.36, 38.76], [-2.23, 7.44, 38.12], [-1.59, 4.5, 38.11], [-4.06, 8.5, 37.57], [-3.26, 5.59, 37.31], [-4.38, 3.7, 36.8], [-5.1, 6.65, 36.77], [-0.55, 4.83, 36.15], [-1.24, 7.75, 36.1], [-2.38, 5.86, 35.41], [-3.52, 3.94, 34.77], [-4.23, 6.85, 34.71], [-5.21, 5.03, 34.05], [-5.89, 8.0, 34.0], [-1.54, 6.1, 33.5], [-6.27, 3.18, 33.22], [-3.2, 7.18, 32.68], [-2.5, 4.28, 32.83], [-4.86, 8.32, 32.13], [-4.17, 5.31, 32.14], [-7.74, 10.53, 43.45], [-1.71, 2.89, 42.71], [3.08, 5.73, 42.68], [2.12, 3.93, 42.18], [1.36, 6.91, 42.29], [0.27, 5.02, 41.79], [-4.38, 2.11, 41.39], [-0.02, 0.19, 40.88], [-0.75, 3.15, 40.85], [-1.73, 1.32, 40.15], [-9.33, 10.14, 40.1], [-3.57, 2.34, 39.49], [-11.59, 6.35, 38.81], [0.14, 3.36, 38.76], [-0.85, 1.54, 38.12], [-8.49, 10.4, 38.11], [-2.68, 2.61, 37.57], [2.26, 5.59, 37.31], [1.15, 3.71, 36.8], [0.42, 6.66, 36.78], [-7.44, 10.74, 36.15], [0.13, 1.86, 36.11], [3.15, 5.86, 35.43], [2.03, 3.97, 34.77], [1.32, 6.91, 34.75], [0.36, 5.08, 34.06], [-0.4, 8.02, 34.0], [-0.13, 0.23, 33.52], [-0.73, 3.21, 33.37], [-1.78, 1.35, 32.68], [-9.36, 10.17, 32.81], [-3.43, 2.52, 32.11], [1.45, 5.41, 32.18], [-6.36, 4.63, 43.45], [-8.61, 8.79, 42.71], [-7.96, 5.73, 42.68], [-4.78, 9.83, 42.18], [-9.68, 6.91, 42.29], [-6.63, 10.91, 41.79], [1.14, 2.11, 41.39], [-6.91, 6.09, 40.88], [-7.65, 9.05, 40.85], [-8.63, 7.22, 40.15], [-7.95, 4.24, 40.1], [-10.47, 8.24, 39.49], [-6.07, 6.35, 38.81], [-6.76, 9.26, 38.76], [-7.75, 7.44, 38.12], [-7.11, 4.5, 38.11], [-9.58, 8.5, 37.57], [-8.78, 5.59, 37.31], [-5.74, 9.6, 36.78], [-10.61, 6.66, 36.77], [-6.07, 4.84, 36.15], [-6.77, 7.75, 36.09], [-7.9, 5.85, 35.41], [-4.89, 9.85, 34.75], [-9.72, 6.89, 34.72], [-6.54, 10.96, 34.04], [1.02, 2.14, 34.03], [-7.06, 6.09, 33.49], [-7.6, 9.08, 33.25], [-8.74, 7.24, 32.63], [-8.07, 4.23, 32.73], [-10.34, 8.46, 32.16], [-9.7, 5.36, 32.14]], "largest_force_eV_per_A": 0.07}, "notes_on_the_results": {"warnings": ["The joined cell has rearranged, moving an atom of In in AlInAs₂ by 1.5 Å, and another search could end elsewhere."]}, "run_times": ["structure search with the learned potential PET-MAD and D3 (195 atoms): 449 s on 16 vCPUs (AMD EPYC).", "r²SCAN+rVV10 potentials and edges of a bulk crystal in our DFT code (4 atoms): 4 s on 16 vCPUs (AMD EPYC).", "HSE06 band edges of a bulk crystal in our DFT code (4 atoms): 7 s on 16 vCPUs (AMD EPYC).", "r²SCAN+rVV10 relaxation of a slab in our DFT code, 7 runs (96 to 195 atoms): 110 to 2,721 s each on 16 vCPUs (Intel Xeon).", "r²SCAN+rVV10 single point of a slab in our DFT code, 3 runs (195 atoms): 390 to 649 s each on 60 vCPUs (AMD EPYC, Intel Xeon).", "r²SCAN+rVV10 single point of a slab in our DFT code, 4 runs (96 to 99 atoms): 120 to 432 s each on 16 vCPUs (AMD EPYC, Intel Xeon)."]}